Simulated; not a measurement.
{"material": "Fm-3m Pt(110) on Fm-3m Mg₂Si(111)", "family": "metals on semiconductors and insulators", "design": {"substrate": "Mg2Si", "film": "Pt", "fit": 1}, "method": "One abrupt interface between two stoichiometric slabs in vacuum, at 0 K, with the film strained to the substrate. Indices are on the axes of each space group's standard setting. Each crystal was relaxed beforehand in r²SCAN+rVV10 in VASP. The learned potential PET-MAD ranked its faces and endings, and with D3 chose the arrangement, and but for magnetic metals and some other magnets set the film's thinning and inner displacements and each slab's far face, which DFT holds as they are. r²SCAN+rVV10 in our DFT code (PAW, 480 eV, dipole correction) relaxed up to 6 Å on each side of the interface, and the same atoms of each slab alone, for up to three pairs of endings. The values are those of the pair with the highest work of separation less the cost of its two cuts, which is the potential's less what the bare slabs gain in DFT. Band edges are those of the unstrained bulk crystals in HSE06, plus any spin–orbit shift from r²SCAN in VASP, lined up by the atoms' potentials in each slab's middle, and followed to the interface along any field there.", "check_against_measurements": {"summary": "The barriers were compared with published measurements on 249 pairs, whatever face was measured and with a pair's two barriers related by its measured gap, and were 0.45 eV off for electrons and 0.53 for holes (root mean square), with the largest misses on wide gaps. Their differences between two substrates under one metal beat predicting none, though for electrons only narrowly without the gaps of over 5 eV, but those between two metals on one substrate didn't: they were 0.44 eV off against 0.38, though 70% of those measured at 0.2 eV or more had the right sign. The works were compared with those of 62 pairs, mostly from liquid drops on ceramics or glass and then raised by 28% (the median by which the solid metals' calculated surface energies exceed their liquids' measured surface tensions), and were 0.76 J/m² too high on average, most of all on nitrides, SiC and diamond, and their differences were worse than predicting none (1.04 against 0.54 J/m²). The dipole is unchecked. Where two metals' barriers were calculated to differ by 0.65 eV or more, the measured difference was typically a third of that, so a ranking of metals is the calculation's, and may not hold in real contacts. The 25 electron barriers that were calculated at 0.6 eV or less, with 1.5 eV or more for holes, were 0.5 eV too low on average. About a fifth of the library was added after this comparison: most of its magnets, ordered alloys and semimetals, every crystal of over 24 atoms, and those with Pr, Nd or a noble gas. Eleven electron barriers with those metals, seven of them Cr's, were then 0.77 eV off, or 0.43 without Cr on BN, which was 2.2 eV too low. Three more were stopped unfinished.", "properties": {"electron barrier": {"bar": "missed, with an error in a change of substrate of 0.63 eV, against a bar of 0.40 and 1.31 for predicting no change", "least_change_taken_as_resolved": "0.65 eV"}, "hole barrier": {"bar": "missed, with an error in a change of substrate of 0.80 eV, against a bar of 0.40 and 1.71 for predicting no change", "least_change_taken_as_resolved": "0.8 eV"}}, "failed": {"a barrier's change between two metals on one substrate": "an error of 0.44 eV, against a bar of 0.40 and 0.38 for predicting no change", "work of separation": "an error in a change of 1.04 J/m², against a bar of 0.45 and 0.54 for predicting no change"}}, "known_limit": "Against measurements of liquid metals on crystals with a gap, this method's works of separation did worse than predicting no change. They are those of ideal, clean faces, and can be many times the measured ones, above all on diamond, SiC and nitrides. Our DFT code often warns that a k-mesh, which is shifted off Γ, lacks the crystal's symmetry. For 107 bulk crystals with that warning, the HSE06 gaps were within 0.1 eV of VASP's. Its effect on the slabs is untested.", "warnings": ["Nothing tests how far the two crystals would react in time, or whether this interface could be grown. Other faces, endings or oxygen contents can give very different values."], "substrate": {"formula": "Mg2Si", "space_group": "Fm-3m", "lattice_lengths_A": [6.322, 6.322, 6.322], "face": "(111)", "cells_in_the_ending": 1, "outer_planes_before_relaxing": "Mg, Si at 0.9 Å, Mg at 1.8 Å", "on_the_relaxed_bare_face": "each element's outermost atom lies at a depth of 0.0 Å for Mg and 0.7 Å for Si", "hse06_gap_eV": 0.54, "r2scan_rvv10_gap_without_spin_orbit_coupling_eV": 0.4, "spin_orbit_coupling_included": false, "bare_ionisation_energy_eV": 3.44, "bare_electron_affinity_eV": 2.9}, "film": {"formula": "Pt", "space_group": "Fm-3m", "lattice_lengths_A": [3.935, 3.935, 3.935], "face": "(110)", "cells_in_the_ending": 1, "outer_planes_before_relaxing": "Pt, Pt at 1.4 Å, Pt at 2.8 Å", "note": "The lattice lengths are the unstrained crystal's, and the bare levels the strained film's.", "bare_work_function_eV": 5.45}, "fit": "8 cells of Pt(110) on 5 of Mg₂Si(111), with [001] along [1-21], in 86.5 Å² and 177 atoms; the film is strained by +0.4% and −1.6% in the plane and +1.3% along its normal", "values": {"electron_barrier_eV": 0.23, "hole_barrier_eV": 0.31, "work_of_separation_J_per_m2": 3.83, "shortest_distance_across_A": 2.34, "interface_dipole_eV": 2.32}, "standard_errors": {}, "definitions": {"electron_barrier_eV": "The substrate's conduction edge less the Fermi level.", "hole_barrier_eV": "The Fermi level less the substrate's valence edge.", "work_of_separation_J_per_m2": "The energy to part the interface into two relaxed slabs, with the film still strained.", "shortest_distance_across_A": "The shortest distance between an atom of the substrate and one of the film.", "interface_dipole_eV": "How far joining raises the film's levels against the substrate's, from where a common vacuum level puts them."}, "search": ["the learned potential PET-MAD, with D3's dispersion, relaxed 32 placings, and has a work of separation of 4.08 J/m² for this one", "Mg₂Si ends, before relaxing and in one cell of its face, in Mg, Si at 0.9 Å, Mg at 1.8 Å"], "other_endings": [], "bonding": "shortest distance across 2.34 Å (Pt–Si, the film's atom first); contacts within 1.17 times their covalent radii and 0.7 Å of both atoms' shortest: Pt–Si 9.2 per nm² at 2.34–2.51 Å, Pt–Mg 31.2 per nm² at 2.49–3.00 Å", "structure": {"cell_A": [[0.0, 7.743, 0.0], [-11.175, -3.871, 0.0], [0.0, 0.0, 50.4]], "symbols": "Mg Si Mg Mg Si Mg Mg Si Mg Mg Si Mg Mg Si Mg Mg Si Mg Mg Si Mg Mg Si Mg Mg Si Mg Mg Si Mg Mg Si Mg Mg Si Mg Mg Si Mg Mg Si Mg Mg Si Mg Mg Si Mg Mg Si Mg Mg Si Mg Mg Si Mg Mg Si Mg Mg Si Mg Mg Si Mg Mg Si Mg Mg Si Mg Mg Si Mg Mg Si Mg Mg Si Mg Mg Si Mg Mg Si Mg Mg Si Mg Mg Si Mg Mg Si Mg Mg Si Mg Mg Si Mg Mg Si Mg Pt Pt Pt Pt Pt Pt Pt Pt Pt Pt Pt Pt Pt Pt Pt Pt Pt Pt Pt Pt Pt Pt Pt Pt Pt Pt Pt Pt Pt Pt Pt Pt Pt Pt Pt Pt Pt Pt Pt Pt Pt Pt Pt Pt Pt Pt Pt Pt Pt Pt Pt Pt Pt Pt Pt Pt Pt Pt Pt Pt Pt Pt Pt Pt Pt Pt Pt Pt Pt Pt Pt Pt", "substrate_atoms": 105, "positions_from_the_learned_potential_A": [[-8.94, 2.58, 7.31], [-8.94, 0.0, 7.99], [-6.7, 1.29, 8.98], [-8.94, 0.0, 10.76], [-6.7, 1.29, 11.69], [-8.94, 2.58, 12.59], [-6.71, 1.29, 14.41], [-8.94, 2.58, 15.32], [-8.94, 0.0, 16.24], [-8.94, 2.58, 18.06], [-8.94, 0.0, 18.97], [-6.71, 1.29, 19.89], [-8.94, 0.0, 21.71], [-6.71, 1.29, 22.62], [-8.94, 2.58, 23.54], [-6.71, 1.29, 25.36], [-8.96, 2.59, 26.2], [-8.96, -0.01, 27.03], [-8.91, 2.62, 28.85], [-8.92, 0.03, 29.61], [-7.06, 1.5, 30.79], [-4.47, 2.58, 7.31], [-4.47, 0.0, 7.99], [-2.23, 1.29, 8.98], [-4.47, 0.0, 10.76], [-2.23, 1.29, 11.69], [-4.47, 2.58, 12.59], [-2.24, 1.29, 14.41], [-4.47, 2.58, 15.32], [-4.47, 0.0, 16.24], [-4.47, 2.58, 18.06], [-4.47, 0.0, 18.97], [-2.24, 1.29, 19.89], [-4.47, 0.0, 21.71], [-2.24, 1.29, 22.62], [-4.47, 2.58, 23.54], [-2.24, 1.29, 25.36], [-4.45, 2.57, 26.28], [-4.44, -0.01, 27.24], [-4.49, 2.62, 29.08], [-4.71, 0.12, 29.98], [-2.24, 1.39, 30.72], [-6.71, -1.29, 7.31], [-6.71, 3.87, 7.99], [-4.47, 5.16, 8.98], [-6.7, 3.87, 10.76], [-4.47, 5.16, 11.69], [-6.71, -1.29, 12.59], [-4.47, 5.16, 14.41], [-6.71, -1.29, 15.32], [-6.71, 3.87, 16.24], [-6.71, -1.29, 18.06], [-6.71, 3.87, 18.97], [-4.47, 5.16, 19.89], [-6.71, 3.87, 21.71], [-4.47, 5.16, 22.62], [-6.71, -1.29, 23.54], [-4.47, 5.16, 25.36], [-6.69, -1.28, 26.2], [-6.69, 3.86, 27.02], [-6.73, -1.25, 28.85], [-6.71, 3.9, 29.6], [-4.66, 5.25, 30.63], [-11.18, -1.29, 7.31], [-11.18, -3.87, 7.99], [-8.94, -2.58, 8.98], [-11.17, -3.87, 10.76], [-8.94, -2.58, 11.69], [-0.0, 2.58, 12.59], [-8.94, -2.58, 14.41], [0.0, 2.58, 15.32], [0.0, 0.0, 16.24], [0.0, 2.58, 18.06], [0.0, 0.0, 18.97], [-8.94, -2.58, 19.89], [0.0, 0.0, 21.71], [-8.94, -2.58, 22.62], [0.0, 2.58, 23.54], [-8.94, -2.58, 25.36], [-0.03, 2.57, 26.28], [-0.03, -0.01, 27.25], [-11.15, -1.25, 29.09], [-10.94, -3.75, 29.98], [-8.57, -2.38, 30.79], [-2.23, 6.45, 7.31], [-2.23, 3.87, 7.99], [-11.17, 1.29, 8.98], [-2.23, 3.87, 10.76], [-11.17, 1.29, 11.69], [-2.24, 6.45, 12.59], [-0.0, 5.16, 14.41], [-2.24, 6.45, 15.32], [-2.24, 3.87, 16.24], [-2.24, 6.45, 18.06], [-2.24, 3.87, 18.97], [-0.0, 5.16, 19.89], [-2.24, 3.87, 21.71], [0.0, 5.16, 22.62], [-2.24, 6.45, 23.54], [0.0, 5.16, 25.36], [-2.23, 6.46, 26.35], [-2.23, 3.89, 27.27], [-2.23, 6.53, 29.35], [-2.24, 3.96, 30.02], [-10.98, 1.38, 30.63], [-3.62, 3.41, 43.09], [-5.02, 5.34, 41.88], [-6.42, 3.41, 40.38], [-5.02, 5.34, 38.98], [-3.63, 3.41, 37.6], [-5.03, 5.34, 36.19], [-3.64, 3.38, 34.75], [-4.99, 5.36, 33.43], [-3.62, 3.32, 31.89], [-3.62, -0.46, 43.09], [-5.02, 1.47, 41.88], [-6.42, -0.46, 40.38], [-5.02, 1.47, 38.98], [-3.63, -0.47, 37.6], [-5.03, 1.47, 36.16], [-3.63, -0.46, 34.76], [-5.08, 1.47, 33.26], [-3.59, -0.48, 31.93], [-6.41, 3.41, 43.09], [-7.81, -2.4, 41.88], [-9.21, 3.41, 40.38], [-7.82, -2.4, 38.98], [-6.42, 3.41, 37.6], [-7.82, -2.39, 36.18], [-6.42, 3.41, 34.74], [-7.83, -2.32, 33.39], [-6.46, 3.66, 31.92], [-6.41, -0.46, 43.09], [-7.81, 1.47, 41.88], [-9.21, -0.46, 40.38], [-7.82, 1.47, 38.98], [-6.42, -0.47, 37.6], [-7.82, 1.48, 36.18], [-6.42, -0.42, 34.74], [-7.82, 1.55, 33.39], [-6.36, -0.71, 31.68], [-9.21, 3.41, 43.09], [-10.61, -2.4, 41.88], [-0.83, 7.28, 40.38], [-10.61, -2.4, 38.98], [-9.21, 3.41, 37.6], [-10.61, -2.4, 36.16], [-9.22, 3.45, 34.74], [-10.57, -2.4, 33.25], [-9.29, 3.16, 31.69], [-9.21, -0.46, 43.09], [-10.61, 1.47, 41.88], [-0.83, 3.41, 40.38], [-10.61, 1.47, 38.98], [-9.21, -0.47, 37.6], [-10.62, 1.47, 36.19], [-9.22, -0.46, 34.75], [-10.65, 1.48, 33.43], [-9.19, -0.22, 31.92], [-0.82, 7.28, 43.09], [-2.22, 1.47, 41.88], [-3.62, -0.46, 40.38], [-2.23, 1.47, 38.98], [-0.83, 7.28, 37.6], [-2.23, 1.47, 36.19], [-0.83, 7.28, 34.76], [-2.23, 1.45, 33.42], [-0.88, 7.26, 31.92], [-0.82, 3.41, 43.09], [-2.22, 5.34, 41.88], [-3.62, 3.41, 40.38], [-2.23, 5.34, 38.98], [-0.83, 3.41, 37.6], [-2.23, 5.33, 36.17], [-0.83, 3.38, 34.75], [-2.23, 5.31, 33.34], [-0.83, 3.31, 31.88]], "relaxed_positions_A": [[-8.94, 2.58, 7.31], [-8.94, 0.0, 7.99], [-6.7, 1.29, 8.98], [-8.94, 0.0, 10.76], [-6.7, 1.29, 11.69], [-8.94, 2.58, 12.59], [-6.71, 1.29, 14.41], [-8.94, 2.58, 15.32], [-8.94, 0.0, 16.24], [-8.94, 2.58, 18.06], [-8.94, 0.0, 18.97], [-6.71, 1.29, 19.89], [-8.94, 0.0, 21.71], [-6.71, 1.29, 22.62], [-8.94, 2.58, 23.54], [-6.71, 1.29, 25.36], [-8.96, 2.59, 26.21], [-8.96, -0.02, 27.06], [-8.92, 2.63, 28.87], [-8.94, 0.02, 29.65], [-7.1, 1.5, 30.81], [-4.47, 2.58, 7.31], [-4.47, 0.0, 7.99], [-2.23, 1.29, 8.98], [-4.47, 0.0, 10.76], [-2.23, 1.29, 11.69], [-4.47, 2.58, 12.59], [-2.24, 1.29, 14.41], [-4.47, 2.58, 15.32], [-4.47, 0.0, 16.24], [-4.47, 2.58, 18.06], [-4.47, 0.0, 18.97], [-2.24, 1.29, 19.89], [-4.47, 0.0, 21.71], [-2.24, 1.29, 22.62], [-4.47, 2.58, 23.54], [-2.24, 1.29, 25.36], [-4.44, 2.57, 26.29], [-4.44, -0.01, 27.25], [-4.48, 2.62, 29.09], [-4.7, 0.13, 30.03], [-2.23, 1.41, 30.78], [-6.71, -1.29, 7.31], [-6.71, 3.87, 7.99], [-4.47, 5.16, 8.98], [-6.7, 3.87, 10.76], [-4.47, 5.16, 11.69], [-6.71, -1.29, 12.59], [-4.47, 5.16, 14.41], [-6.71, -1.29, 15.32], [-6.71, 3.87, 16.24], [-6.71, -1.29, 18.06], [-6.71, 3.87, 18.97], [-4.47, 5.16, 19.89], [-6.71, 3.87, 21.71], [-4.47, 5.16, 22.62], [-6.71, -1.29, 23.54], [-4.47, 5.16, 25.36], [-6.69, -1.29, 26.21], [-6.68, 3.85, 27.06], [-6.72, -1.24, 28.87], [-6.7, 3.9, 29.65], [-4.69, 5.26, 30.68], [-11.18, -1.29, 7.31], [-11.18, -3.87, 7.99], [-8.94, -2.58, 8.98], [-11.17, -3.87, 10.76], [-8.94, -2.58, 11.69], [0.0, 2.58, 12.59], [-8.94, -2.58, 14.41], [0.0, 2.58, 15.32], [0.0, 0.0, 16.24], [0.0, 2.58, 18.06], [0.0, 0.0, 18.97], [-8.94, -2.58, 19.89], [0.0, 0.0, 21.71], [-8.94, -2.58, 22.62], [0.0, 2.58, 23.54], [-8.94, -2.58, 25.36], [-0.03, 2.57, 26.29], [-0.03, -0.01, 27.25], [-11.16, -1.26, 29.09], [-10.94, -3.74, 30.03], [-8.54, -2.37, 30.8], [-2.23, 6.45, 7.31], [-2.23, 3.87, 7.99], [-11.17, 1.29, 8.98], [-2.23, 3.87, 10.76], [-11.17, 1.29, 11.69], [-2.24, 6.45, 12.59], [0.0, 5.16, 14.41], [-2.24, 6.45, 15.32], [-2.24, 3.87, 16.24], [-2.24, 6.45, 18.06], [-2.24, 3.87, 18.97], [0.0, 5.16, 19.89], [-2.24, 3.87, 21.71], [0.0, 5.16, 22.62], [-2.24, 6.45, 23.54], [0.0, 5.16, 25.36], [-2.23, 6.45, 26.37], [-2.23, 3.88, 27.29], [-2.23, 6.53, 29.33], [-2.23, 3.96, 30.11], [-10.95, 1.39, 30.68], [-3.62, 3.41, 43.13], [-5.02, 5.34, 41.92], [-6.42, 3.41, 40.42], [-5.02, 5.34, 39.01], [-3.62, 3.41, 37.64], [-5.02, 5.35, 36.24], [-3.64, 3.39, 34.82], [-5.0, 5.36, 33.48], [-3.62, 3.36, 31.99], [-3.62, -0.46, 43.13], [-5.02, 1.47, 41.92], [-6.42, -0.46, 40.42], [-5.02, 1.47, 39.01], [-3.62, -0.47, 37.64], [-5.03, 1.47, 36.21], [-3.64, -0.44, 34.83], [-5.07, 1.47, 33.33], [-3.58, -0.48, 32.0], [-6.41, 3.41, 43.13], [-7.81, -2.4, 41.92], [-9.21, 3.41, 40.42], [-7.81, -2.4, 39.01], [-6.42, 3.41, 37.64], [-7.81, -2.39, 36.22], [-6.43, 3.42, 34.8], [-7.83, -2.33, 33.42], [-6.44, 3.61, 32.0], [-6.41, -0.46, 43.13], [-7.81, 1.47, 41.92], [-9.21, -0.46, 40.42], [-7.81, 1.47, 39.01], [-6.42, -0.47, 37.64], [-7.82, 1.48, 36.22], [-6.42, -0.43, 34.79], [-7.82, 1.54, 33.42], [-6.34, -0.67, 31.76], [-9.2, 3.41, 43.13], [-10.6, -2.4, 41.92], [-0.83, 7.28, 40.42], [-10.61, -2.4, 39.01], [-9.21, 3.41, 37.64], [-10.6, -2.4, 36.21], [-9.22, 3.45, 34.79], [-10.57, -2.4, 33.33], [-9.3, 3.21, 31.76], [-9.2, -0.46, 43.13], [-10.6, 1.47, 41.92], [-0.83, 3.41, 40.42], [-10.61, 1.47, 39.01], [-9.21, -0.47, 37.64], [-10.61, 1.48, 36.24], [-9.22, -0.45, 34.8], [-10.65, 1.5, 33.48], [-9.2, -0.26, 32.01], [-0.82, 7.28, 43.13], [-2.22, 1.47, 41.92], [-3.62, -0.46, 40.42], [-2.23, 1.47, 39.01], [-0.83, 7.28, 37.64], [-2.23, 1.48, 36.25], [-0.83, 7.3, 34.83], [-2.23, 1.46, 33.49], [-0.89, 7.26, 31.99], [-0.82, 3.41, 43.13], [-2.22, 5.34, 41.92], [-3.62, 3.41, 40.42], [-2.23, 5.34, 39.01], [-0.83, 3.41, 37.64], [-2.23, 5.34, 36.23], [-0.82, 3.4, 34.82], [-2.23, 5.34, 33.45], [-0.85, 3.36, 31.99]], "largest_force_eV_per_A": 0.021}, "run_times": ["structure search with the learned potential PET-MAD and D3 (177 atoms): 346 s on 16 vCPUs (AMD EPYC).", "r²SCAN+rVV10 potentials and edges of a bulk crystal in our DFT code (3 atoms): 5 s on 16 vCPUs (AMD EPYC).", "HSE06 band edges of a bulk crystal in our DFT code (3 atoms): 7 s on 16 vCPUs (AMD EPYC).", "r²SCAN+rVV10 relaxation of a slab in our DFT code, 3 runs (72 to 177 atoms): 95 to 542 s each on 16 vCPUs (AMD EPYC, Intel Xeon).", "r²SCAN+rVV10 single point of a slab in our DFT code, 3 runs (72 to 177 atoms): 47 to 404 s each on 16 vCPUs (AMD EPYC)."]}